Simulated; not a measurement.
{"film": "amorphous InGaZnO₄ of low density (4.75 g/cm³)", "defect": "an oxygen vacancy", "series": "Oxygen vacancies in amorphous InGaZnO₄ of low density (4.75 g/cm³), from site to site", "method": "Plane-wave PAW DFT in our DFT code, at the one k-point (¼, ¼, ¼) and at the film's own fixed lattice. r²SCAN found the structures, with the middle of a smooth cutoff at 330 eV in the searches and then at 540 eV. HSE06, DD-PBE0 and HISS are single points at those structures, at 510 eV. DD-PBE0 has 1/ε∞ = 0.337 of exact exchange, by the film's calculated ε∞, and HISS is a double range-separated hybrid. An even number of electrons was relaxed without spin, and then tested for a lower magnetic state in r²SCAN, but in the hybrids only at saddles with a narrow gap. \"HSE06, relaxed\" is no single point, but has each structure converged again in HSE06. At each charge DFT relaxed starting structures about the site, and for a full shell that stayed there a learned potential proposed more. The lowest form at the site was taken, which needn't be the lowest in the cell. Where hops were searched, it then settled, step by step, into any lower minimum that it reaches with its electrons kept, either over less than 0.2 eV or, if that minimum is no hop away, by a way no higher than its lowest hop. Values are for the settled form unless they say otherwise. A vacancy lies at that O site of the perfect film which is left over when all O are matched to those by the least movement, so it can move while trapped electrons stay on some of the same metals. An ionised one often settles at another site, and its main level then includes that move. Annealing, which wasn't done, would let an ionised one find lower sites and the glass close up further about it, and so raise its levels. A hop moves an O or H by over 1.5 Å to another site, or changes what an H is bonded to. It keeps any trapped electrons at every minimum and saddle on its way, and in r²SCAN has a barrier back of at least 0.15 eV. Its barrier is r²SCAN's highest saddle over the start, with no zero-point energy or correction for images. Where it has several, those within 0.1 eV of that one were tested too, and some lower ones, as where its prefactor is large. Its rate adds the waiting time over any of them that lengthens the wait by a quarter or more in some method. An untested one may still be the slowest. A rate is along that one way, and counts no time in any minimum but the start. A hop's end may fall further. A single hop may be undone, so these aren't the activation energies of diffusion. Climbing-image nudged elastic bands (NEBs) ran towards the likeliest neighbouring minima. A saddle was sought at each hump, and any that converged was relaxed down both sides, until saddles, or NEBs with no hump, joined the two ends, or a few rounds had run. The lowest hops found are given, with each sort of end in turn. Rates are from harmonic transition-state theory with quantum modes and no thermal expansion, times Skodje and Truhlar's tunnelling factor for a parabolic barrier. A prefactor is one saddle's rate divided by exp(−barrier/kT), so it includes the zero-point energy, which the barrier leaves out. Every method's rate has r²SCAN's prefactor, in which any other mode within 15 cm⁻¹ of zero counts as 15. The modes are the whole cell's, at the lower cutoff. Structures and charges are r²SCAN's. In, Ga and Zn count as bonded to O within 2.65, 2.35 and 2.5 Å, and to H within 2.45, 2.2 and 2.25. A bond to O is broken or made if it passes that by 0.15 Å on both sides. Coordinates are in Å from the O, the vacant site, the H or the middle of two H.", "film's_making": "The film is modelled by 8 cubic, periodic and stoichiometric cells of 168 atoms, with no surface and no hydrogen of their own. A learned potential cooled each from a melt, at 10 K/ps from 1,900 to 700 K, in a swollen box that it then released, which left it less dense, with wider voids. r²SCAN relaxed the cells to zero pressure, though a cube keeps a shear stress of about 1 GPa, and aged them: it put a vacancy (neutral, and +2) or a proton at each O, or a hydride beside each metal atom, relaxed, undid that and relaxed again, and kept any form that was over 0.04 eV lower with no O–O or metal–metal bond. A wider search can still find lower ones. A sputtered or ALD film isn't made so, and its structure may differ.", "known_errors": "At 34 sites r²SCAN's search was repeated with twice the effort and another seed. Of their 50 lowest barriers, 37 stayed within 0.05 eV. The rest moved by a median of 24%, and three several-fold, mostly as the defect began in another form. At the full cutoff and with opposite finite differences, 12 hops' r²SCAN prefactors moved by 0.08 of a decade (root mean square; 20%), but the harmonic approximation itself wasn't tested. Converged again in cells eight times as large, in r²SCAN at the lower cutoff, 61 barriers moved by 0.10 eV (root mean square; 12% of their mean), and most where the defect rearranges the film widely. Nine more had saddles whose filled level lay over r²SCAN's conduction edge or within 0.3 eV of it, and at least four of those ionised. Even with their electrons kept at the defect, the nine fell by 25% on average (17% in HSE06 at those structures), and two by over 75%. At the same structures, 31 r²SCAN barriers differed in VASP by 0.05 eV (root mean square; 6%). Against the RPA at the same structures, 36 barriers of defects with H were on average 12% lower in r²SCAN, and 7 to 8% in HSE06 and DD-PBE0, while HISS's scattered by 12%. For 24 of bare vacancies, the root mean square difference was 5% in HSE06 and DD-PBE0, 10% in r²SCAN and 14% in HISS. ", "lab_check": "We found no measured barrier or rate that is known to be this defect's, so these values are unchecked. Models of films' anneals and transistors' drift that were built on like calculations have missed their tests against measurements.", "cell": {"atoms": "In24 Ga24 Zn24 O96", "side_Å": 13.84, "film's_density_g/cm³": 4.75}, "site": "cell 6, site 102 (In2GaZn), an O that was chosen at random, apart from its cell's others", "charges": [{"charge": "+2", "start": {"vacant_O_site_in_the_perfect_film,_which_isn't_the_chosen_one": {"its_metals_(and_how_many_O_each_has)": "Ga at 1.80 Å (4 O), Zn at 2.06 Å (5 O), In at 2.10 Å (5 O)", "Bader_charge_e": -1.3, "electron's_potential_energy_over_the_mean_at_O_eV": 0.57}}, "search": "24 relaxations at neighbouring places, 75 NEBs and 77 saddles, after pooling with another search in this cell", "hops": [{"hop": "the vacancy moves", "saddles_on_the_way": 3, "film's_change": {"furthest_move": "O by 2.41 Å", "move_over_0.5_Å": "10 O, 2 Ga, 3 Zn and 2 In", "bonds_broken": "5 In–O, 3 Ga–O and 1 Zn–O", "bonds_made": "4 In–O, 1 Ga–O and 3 Zn–O"}, "saddle": {"its_unstable_mode_moves_most": "O", "moving_O's_metals": "Ga at 1.84 Å (4 O), Zn at 2.11 Å (5 O), In at 2.18 Å (5 O)", "atoms_within_3.5_Å_of_the_moving_O_xyz": "O 0.00 0.00 0.00; Ga -0.83 -0.18 -1.63; Zn -0.15 -1.03 1.83; In -0.37 1.98 0.85; Ga 1.88 -1.82 -0.32; O 0.45 -2.58 0.50; O -0.27 0.88 2.65; O 0.20 2.56 -1.13; O -1.55 -1.87 -1.86; O 0.27 -0.11 -3.12; O 1.58 2.46 1.44; O -2.41 0.70 -2.22; In 2.40 2.42 -0.40", "imaginary_wavenumber_cm⁻¹": 72}, "end": {"metals_about_the_emptied_site": "In2Ga"}, "end_over_the_start_eV": {"r²SCAN": 0.4, "HSE06": 0.21, "DD-PBE0": 0.01, "HISS": -0.12, "HSE06, relaxed": 0.21}, "barrier_eV": {"r²SCAN": 0.84, "HSE06": 0.81, "DD-PBE0": 0.72, "HISS": 0.66, "HSE06, relaxed": 0.81}, "barrier's_range_across_methods": {"eV": 0.19, "percent_of_their_mean": 24}, "zero-point_change_eV": 0.02, "rates": {"100 °C": {"prefactor_THz": 11.0, "log10_of_the_rate_per_second": {"r²SCAN": 1.6, "HSE06": 2.2, "DD-PBE0": 3.3, "HISS": 4.1, "HSE06, relaxed": 2.1}, "range_in_decades": 2.5}, "250 °C": {"prefactor_THz": 14.0, "log10_of_the_rate_per_second": {"r²SCAN": 5.0, "HSE06": 5.4, "DD-PBE0": 6.2, "HISS": 6.8, "HSE06, relaxed": 5.3}, "range_in_decades": 1.8}, "400 °C": {"prefactor_THz": 15.0, "log10_of_the_rate_per_second": {"r²SCAN": 6.9, "HSE06": 7.1, "DD-PBE0": 7.8, "HISS": 8.2, "HSE06, relaxed": 7.1}, "range_in_decades": 1.4}}}, {"hop": "the vacancy moves", "saddles_on_the_way": 4, "at_the_highest": "a rearrangement on the way", "film's_change": {"furthest_move": "O by 1.91 Å", "move_over_0.5_Å": "11 O, 3 Zn, 2 In and 2 Ga", "bonds_broken": "4 In–O, 1 Ga–O and 2 Zn–O", "bonds_made": "3 In–O, 1 Ga–O and 5 Zn–O"}, "saddle": {"its_unstable_mode_moves_most": "O", "moving_O's_metals": "Ga at 1.88 Å (4 O), Zn at 1.97 Å (4 O), In at 2.41 Å (6 O)", "atoms_within_3.5_Å_of_the_moving_O_xyz": "O 0.00 0.00 0.00; Ga 1.80 0.12 -0.52; Zn -0.31 0.13 1.94; In -1.25 -2.00 -0.48; Ga -1.24 1.17 -1.73; O -2.08 -0.53 -1.81; O 2.09 1.76 -1.29; O 2.44 -1.15 -1.68; O -0.76 2.94 -1.12; O -0.51 2.08 2.48; O 3.20 -0.11 0.72; O -0.12 0.90 -3.18; O 0.98 -0.71 3.15; O -0.16 -2.57 -2.22; O -0.65 -3.24 0.95", "imaginary_wavenumber_cm⁻¹": 40}, "end": {"metals_about_the_emptied_site": "In2Zn"}, "end_over_the_start_eV": {"r²SCAN": 0.84, "HSE06": 1.0, "DD-PBE0": 0.98, "HISS": 1.03}, "barrier_eV": {"r²SCAN": 1.11, "HSE06": 1.17, "DD-PBE0": 1.2, "HISS": 1.25, "HSE06, relaxed": 1.17}, "barrier's_range_across_methods": {"eV": 0.14, "percent_of_their_mean": 12}, "zero-point_change_eV": -0.02, "other_saddles_that_slow_it": [{"over_r²SCAN's_highest_eV": {"r²SCAN": 0.0, "HSE06": 0.06, "DD-PBE0": 0.06, "HISS": 0.09}, "imaginary_wavenumber_cm⁻¹": 75, "zero-point_change_eV": -0.04, "prefactor_THz": {"100 °C": 24.0, "250 °C": 20.0, "400 °C": 19.0}}], "rates": {"100 °C": {"prefactor_THz": 22.0, "log10_of_the_rate_per_second": {"r²SCAN": -1.9, "HSE06": -3.3, "DD-PBE0": -3.7, "HISS": -4.8, "HSE06, relaxed": -3.2}, "range_in_decades": 2.8}, "250 °C": {"prefactor_THz": 21.0, "log10_of_the_rate_per_second": {"r²SCAN": 2.3, "HSE06": 1.4, "DD-PBE0": 1.1, "HISS": 0.3, "HSE06, relaxed": 1.4}, "range_in_decades": 2.0}, "400 °C": {"prefactor_THz": 21.0, "log10_of_the_rate_per_second": {"r²SCAN": 4.7, "HSE06": 4.0, "DD-PBE0": 3.7, "HISS": 3.2, "HSE06, relaxed": 4.0}, "range_in_decades": 1.5}}, "notes": ["At the end, relaxing in HSE06 led to another structure, with a move of 1.3 Å, so that has no value.", "Its rates count the other saddle given too, while the barrier and the prefactor beside them are those of r²SCAN's highest alone. A height over it is from single points at both saddles, as the search left them, with spin tested only at a narrow gap. Relaxed HSE06 takes HSE06's."]}, {"hop": "the vacancy moves", "saddles_on_the_way": 3, "film's_change": {"furthest_move": "O by 2.56 Å", "move_over_0.5_Å": "5 O and 2 Zn", "bonds_broken": "4 In–O, 1 Ga–O and 1 Zn–O", "bonds_made": "3 In–O and 3 Zn–O"}, "saddle": {"its_unstable_mode_moves_most": "O", "moving_O's_metals": "Ga at 1.77 Å (4 O), In at 2.06 Å (6 O)", "atoms_within_3.5_Å_of_the_moving_O_xyz": "O 0.00 0.00 0.00; Ga 0.63 1.26 -1.07; In 0.57 -1.96 0.31; O -1.48 -1.95 1.34; O -0.98 1.95 -1.82; O 2.36 -0.98 1.31; O 1.69 0.65 -2.45; O -0.98 -2.91 -1.14; O 1.19 3.01 -0.49; Zn 1.65 -0.03 2.83; In -2.67 -1.89 -0.33; O 1.80 -2.53 -1.35; In 0.95 -1.55 -2.90; Zn -1.73 -0.94 2.89", "imaginary_wavenumber_cm⁻¹": 59}, "end": {"metals_about_the_emptied_site": "In3Ga"}, "end_over_the_start_eV": {"r²SCAN": 0.98, "HSE06": 1.08, "DD-PBE0": 1.07, "HISS": 1.11, "HSE06, relaxed": 1.08}, "barrier_eV": {"r²SCAN": 1.31, "HSE06": 1.42, "DD-PBE0": 1.4, "HISS": 1.4, "HSE06, relaxed": 1.43}, "barrier's_range_across_methods": {"eV": 0.11, "percent_of_their_mean": 8}, "zero-point_change_eV": 0.0, "rates": {"100 °C": {"prefactor_THz": 4.3, "log10_of_the_rate_per_second": {"r²SCAN": -5.1, "HSE06": -6.6, "DD-PBE0": -6.2, "HISS": -6.3, "HSE06, relaxed": -6.6}, "range_in_decades": 1.5}, "250 °C": {"prefactor_THz": 4.5, "log10_of_the_rate_per_second": {"r²SCAN": 0.0, "HSE06": -1.1, "DD-PBE0": -0.8, "HISS": -0.8, "HSE06, relaxed": -1.1}, "range_in_decades": 1.1}, "400 °C": {"prefactor_THz": 4.6, "log10_of_the_rate_per_second": {"r²SCAN": 2.8, "HSE06": 2.0, "DD-PBE0": 2.2, "HISS": 2.2, "HSE06, relaxed": 2.0}, "range_in_decades": 0.8}}}]}, {"charge": "0", "start": {"vacant_O_site_in_the_perfect_film": {"its_metals_(and_how_many_O_each_has)": "Ga at 1.88 Å (4 O), Zn at 2.01 Å (5 O), In at 2.26 Å (6 O), In at 2.45 Å (5 O)", "Bader_charge_e": -1.31, "electron's_potential_energy_over_the_mean_at_O_eV": -0.12}, "trapped_electrons": {"of_the_highest_filled_level": "Ga with 3 O has 24% (and gains 0.76 e), Zn with 4 O has 13% (and gains 0.31 e)", "closest_of_those_metals": "Ga–Zn at 2.82 Å, against 3.20 in the perfect film"}}, "search": "14 relaxations at neighbouring places, 14 NEBs and 18 saddles", "ionising": "It can give electrons to the conduction band. In r²SCAN the lowest such way found has its top 0.15 eV over the start. That is only an upper bound, and has no rate, since the band lies well over its true edge at this k-point. That way is lower than any hop that was found at this charge, so in r²SCAN it would probably ionise first.", "hops": [{"hop": "the vacancy moves", "saddles_on_the_way": 1, "film's_change": {"furthest_move": "O by 2.04 Å", "move_over_0.5_Å": "5 O, 2 Zn and 3 Ga", "bonds_broken": "1 In–O, 1 Ga–O and 3 Zn–O", "bonds_made": "2 In–O and 3 Ga–O"}, "saddle": {"its_unstable_mode_moves_most": "O", "moving_O's_metals": "Ga at 1.81 Å (4 O), Zn at 1.98 Å (4 O), In at 2.12 Å (5 O)", "atoms_within_3.5_Å_of_the_moving_O_xyz": "O 0.00 0.00 0.00; Ga -0.76 -0.17 -1.64; Zn 0.45 -0.91 1.70; In -0.02 1.98 0.75; O 0.01 2.40 -1.34; O 0.00 0.81 2.64; Ga 2.62 -1.09 -0.32; O -0.85 -2.30 1.54; O -1.56 -1.85 -1.85; O 2.82 0.46 -1.27; O 0.41 -0.31 -3.08; O 1.93 2.31 1.35; O -2.31 0.72 -2.26", "imaginary_wavenumber_cm⁻¹": 119}, "end": {"trapped_electrons": {"of_the_highest_filled_level": "In with 4 O has 22% (and gains 0.75 e), Zn with 3 O has 16% (and gains 0.33 e)", "closest_of_those_metals": "In–Zn at 2.65 Å, against 3.25 in the perfect film"}, "metals_about_the_emptied_site": "InZn3"}, "end_over_the_start_eV": {"r²SCAN": 0.05, "HSE06": -0.07, "DD-PBE0": -0.02, "HISS": -0.06, "HSE06, relaxed": -0.06}, "barrier_eV": {"r²SCAN": 1.32, "DD-PBE0": 1.89, "HISS": 1.98, "HSE06, relaxed": 1.58}, "barrier's_range_across_methods": {"eV": 0.66, "percent_of_their_mean": 39}, "zero-point_change_eV": -0.09, "rates": {"100 °C": {"prefactor_THz": 720.0, "log10_of_the_rate_per_second": {"DD-PBE0": -10.7}}, "250 °C": {"prefactor_THz": 510.0, "log10_of_the_rate_per_second": {"DD-PBE0": -3.5}}, "400 °C": {"prefactor_THz": 440.0, "log10_of_the_rate_per_second": {"DD-PBE0": 0.5}}}, "notes": ["At the saddle, in HSE06, the electrons lie in the conduction band, so there is no value.", "At the saddle, in r²SCAN, HISS and relaxed HSE06, the highest filled level lies over the conduction edge or within 0.3 eV of it, so in a larger cell the band may take its electrons.", "At the saddle, in HSE06, DD-PBE0 and HISS, two electrons are unpaired, though the structure was found without spin.", "At the saddle, the program warns of gap_may_close in HSE06, DD-PBE0 and HISS."]}]}], "note_on_the_runs": "A run of rough relaxations has up to four, with the time of all and the steps of the longest.", "run_times": ["rough r²SCAN relaxations of a search, in our DFT code, 14 runs (167 atoms): 94 to 514 s each on 8 vCPUs (AMD EPYC).", "rough r²SCAN bands, with their saddles and descents, in our DFT code, 89 runs (167 atoms): 150 to 1,590 s each on 8 vCPUs (AMD EPYC, AMD EPYC 9755, Intel Xeon).", "a rough r²SCAN saddle and its descents, in our DFT code, 2 runs (167 atoms): 518 to 704 s each on 4 vCPUs (AMD EPYC 9755).", "r²SCAN saddle search and single point, in our DFT code, 5 runs (167 atoms): 237 to 895 s each on 8 vCPUs (AMD EPYC).", "single points in HSE06, DD-PBE0, HISS, with the search for lower states, in our DFT code, 6 runs (167 atoms): 42 to 227 s each on one H200.", "HSE06 saddle search and single point, in our DFT code, 3 runs (167 atoms): 34 to 50 s each on one H200.", "r²SCAN relaxation and single point, in our DFT code, 4 runs (167 atoms): 278 to 341 s each on 8 vCPUs (AMD EPYC, AMD EPYC 9755).", "HSE06 relaxation and single point, in our DFT code, 2 runs (167 atoms): 25 to 29 s each on one H200.", "the whole cell's rough r²SCAN force constants, by finite differences, in our DFT code, 3 runs (167 atoms): 201 to 226 s each on one H100.", "the whole cell's rough r²SCAN force constants, by finite differences, in our DFT code, 4 runs (167 atoms): 194 to 201 s each on one H200.", "single points in HSE06, DD-PBE0, HISS, with the search for lower states, in our DFT code, 2 runs (167 atoms): 47 to 50 s each on one H100.", "HSE06 saddle search and single point, in our DFT code (167 atoms): 48 s on one H100.", "HSE06 relaxation and single point, in our DFT code, 2 runs (167 atoms): 28 to 33 s each on one H100.", "single points in r²SCAN, HSE06, DD-PBE0, HISS, with the search for lower states, in our DFT code, 2 runs (167 atoms): 46 to 48 s each on one H100."]}